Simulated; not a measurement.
{"title": "Ordered monolayers of R–SO₃H (R = octyl) on bare Ni(111)", "method": "Plane-wave PAW DFT in VASP 6.6.1, at 0 K with no vibrations. rev-vdW-DF2 relaxed the structures, and r²SCAN+rVV10, optB88-vdW and BEEF-vdW are single points on those. The three vdW-DFs use VASP's recommended PAW datasets at 500 eV, and r²SCAN+rVV10 harder ones at 600 eV. The single points have real-space projectors, a dipole correction and on a metal a finer mesh of k-points than the relaxations. Smearing is Gaussian, of 0.15 eV on a metal and otherwise 0.03, and energies are extrapolated to none. At each density, rigid molecules with extended chains were packed from random starts, the learned potential PET-MAD-S with D3 relaxed and varied the best of those, and DFT relaxed the lowest few. The free molecule is the lowest of up to four conformers, with its chain extended. The face is a ferromagnet, with collinear spins.", "known_errors": "This kind of calculation missed our marks against measured monolayers, each of which was compared at its measured density, or else at the one with the lowest energy per molecule. For 33 layers the change of work function was off by 0.5 to 0.6 eV (69 to 87%, by the functional), mostly too negative, which is about as poor as guessing one value. Only 8 of those were measured from a clean face, and there rev-vdW-DF2 was off by 0.4 eV (56%). The tilts of 22 were off by 23° (109%), mostly too large. The thicknesses of 13 were off by 18%, and the densities of 18 by 19%, both mostly too small. The energies are unchecked. A second, harder search of 55 random layers found a packing over 0.1 eV lower for 3 of them, by up to 0.3 eV (16%). It moved their changes of work function, which depend strongly on the packing, by about 0.14 eV (12%) on average, and by up to 1.6 eV. Finer k-points moved 16 layers' energies by at most 0.02 eV (0.3% on average). The layer is a perfect crystal with at most three molecules in its cell, on a flat face. So small a cell can space the heads unevenly, which overstates a layer's crowding. A real layer has disordered chains, domains and pinholes, and may rebuild the face, as thiolates do on Cu, Ag and Au by binding adatoms. The search started from the stated form of the head, with acidic protons free to move, so another form may be lower. No barrier to forming the layer, or to its falling apart, was calculated. The energies leave out the entropy that a gas loses on binding, and any solvent, so they don't by themselves say which density forms. ", "face": {"name": "bare Ni(111)", "made": "The slab was cut from the bulk crystal, with 4 atomic layers. The lowest 2 are held at the bulk's places. It keeps the lattice constants of r²SCAN+rVV10, and was relaxed again in each layer's own cell."}, "molecule": {"formula": "C₈H₁₈O₃S", "smiles": "OS(=O)(=O)CCCCCCCC", "R": "octyl"}, "equation": "R–SO₃H → RSO₃* + ½ H₂", "notation": "* marks what is on the face, and a negative energy is downhill from the clean face and the gas. A tilt is from the face's normal, and the thickness runs from the clean face's highest atom to each molecule's highest, both other than H, and is averaged over the cell's molecules. The change of work function is that of the vacuum level over the face, against that under the slab. The change of moment is the whole cell's spin less the clean slab's, and is uncertain by about 0.2 μB, a third of a thiolate's.", "layers": [{"molecules_per_nm²": 4.81, "area_per_molecule_Å²": 20.8, "molecules_in_the_cell": 1, "k_points": "8×10, and 6×7 in r²SCAN+rVV10", "energy_of_the_equation_per_molecule_eV": {"rev-vdW-DF2": -1.64, "r²SCAN+rVV10": -2.08, "optB88-vdW": -2.09, "BEEF-vdW": -1.07}, "energy_per_area_in_rev-vdW-DF2_eV_per_nm²": -7.9, "change_of_work_function_eV": {"rev-vdW-DF2": -0.65, "r²SCAN+rVV10": -0.51, "optB88-vdW": -0.59, "BEEF-vdW": -0.45}, "change_of_moment_per_molecule_μB": {"rev-vdW-DF2": 0.3, "r²SCAN+rVV10": 0.1, "optB88-vdW": 0.2, "BEEF-vdW": 0.2}, "work_function_of_the_clean_slab_eV": {"rev-vdW-DF2": 5.36, "r²SCAN+rVV10": 5.0, "optB88-vdW": 5.38, "BEEF-vdW": 5.27}, "tilt_of_each_tail_degrees": [35], "thickness_Å": 11.4, "gauche_bonds_within_the_cell's_tails": 0, "each_molecule's_bonds_to_the_face_Å": ["O–Ni 1.95, O–Ni 1.97"], "packings_relaxed_with_the_potential": 77, "DFT's_other_packings_above_it_eV_per_molecule": [0.06, 0.15]}, {"molecules_per_nm²": 3.85, "area_per_molecule_Å²": 26.0, "molecules_in_the_cell": 1, "k_points": "7×10, and 5×8 in r²SCAN+rVV10", "energy_of_the_equation_per_molecule_eV": {"rev-vdW-DF2": -1.59, "r²SCAN+rVV10": -2.05, "optB88-vdW": -2.01, "BEEF-vdW": -1.04}, "energy_per_area_in_rev-vdW-DF2_eV_per_nm²": -6.1, "change_of_work_function_eV": {"rev-vdW-DF2": -0.4, "r²SCAN+rVV10": -0.31, "optB88-vdW": -0.36, "BEEF-vdW": -0.22}, "change_of_moment_per_molecule_μB": {"rev-vdW-DF2": 0.2, "r²SCAN+rVV10": 0.2, "optB88-vdW": 0.2, "BEEF-vdW": 0.2}, "work_function_of_the_clean_slab_eV": {"rev-vdW-DF2": 5.37, "r²SCAN+rVV10": 5.03, "optB88-vdW": 5.39, "BEEF-vdW": 5.28}, "tilt_of_each_tail_degrees": [50], "thickness_Å": 9.6, "gauche_bonds_within_the_cell's_tails": 0, "each_molecule's_bonds_to_the_face_Å": ["O–Ni 1.96, O–Ni 1.96"], "packings_relaxed_with_the_potential": 80, "DFT's_other_packings_above_it_eV_per_molecule": [0.04, 0.12]}, {"molecules_per_nm²": 3.21, "area_per_molecule_Å²": 31.2, "molecules_in_the_cell": 1, "k_points": "7×9, and 5×6 in r²SCAN+rVV10", "energy_of_the_equation_per_molecule_eV": {"rev-vdW-DF2": -1.65, "r²SCAN+rVV10": -2.07, "optB88-vdW": -2.05, "BEEF-vdW": -1.16}, "energy_per_area_in_rev-vdW-DF2_eV_per_nm²": -5.3, "change_of_work_function_eV": {"rev-vdW-DF2": 0.14, "r²SCAN+rVV10": 0.22, "optB88-vdW": 0.19, "BEEF-vdW": 0.32}, "change_of_moment_per_molecule_μB": {"rev-vdW-DF2": 0.2, "r²SCAN+rVV10": 0.2, "optB88-vdW": 0.2, "BEEF-vdW": 0.2}, "work_function_of_the_clean_slab_eV": {"rev-vdW-DF2": 5.36, "r²SCAN+rVV10": 5.01, "optB88-vdW": 5.39, "BEEF-vdW": 5.27}, "tilt_of_each_tail_degrees": [56], "thickness_Å": 8.6, "gauche_bonds_within_the_cell's_tails": 0, "each_molecule's_bonds_to_the_face_Å": ["O–Ni 1.95, O–Ni 1.96"], "packings_relaxed_with_the_potential": 80, "DFT's_other_packings_above_it_eV_per_molecule": [0.12, 0.17]}], "between_the_densities": {"molecules_per_nm²_with_the_lowest_energy_per_molecule": {"rev-vdW-DF2": 3.21, "r²SCAN+rVV10": 4.81, "optB88-vdW": 4.81, "BEEF-vdW": 3.21}, "one_density_is_within_0.05_eV_of_the_lowest_in_every_method": true, "energy_of_each_added_molecule_eV": {"from 3.21 to 3.85 per nm²": {"rev-vdW-DF2": -1.3, "r²SCAN+rVV10": -2.0, "optB88-vdW": -1.8, "BEEF-vdW": -0.4}, "from 3.85 to 4.81 per nm²": {"rev-vdW-DF2": -1.9, "r²SCAN+rVV10": -2.2, "optB88-vdW": -2.4, "BEEF-vdW": -1.2}}, "note": "An added molecule's energy is a small difference between two layers, which magnifies their errors several times."}, "structure_of_one_layer": {"molecules_per_nm²": 4.81, "cell_Å": [[-4.901, 0.0, 0.0], [0.0, -4.244, 0.0], [0.0, 0.0, 36.0]], "atoms_Å": ["Ni -2.45 -2.83 1.00 held", "Ni -1.23 -3.54 3.00 held", "Ni -4.92 0.01 5.05", "Ni -3.67 -0.71 6.96", "Ni 0.00 -2.83 1.00 held", "Ni -3.68 -3.54 3.00 held", "Ni -2.44 -0.01 5.01", "Ni -1.24 -0.71 7.11", "Ni -1.23 -0.71 1.00 held", "Ni 0.00 -1.41 3.00 held", "Ni -3.68 -2.13 5.00", "Ni -2.45 -2.84 6.96", "Ni -3.68 -0.71 1.00 held", "Ni -2.45 -1.41 3.00 held", "Ni -1.21 -2.12 5.03", "Ni -4.88 -2.83 7.09", "O -6.33 -0.90 9.06", "S -5.36 -1.69 9.89", "O -4.62 -2.67 9.01", "O -4.44 -0.88 10.67", "C -6.36 -2.64 11.03", "C -6.85 -1.79 12.20", "C -7.74 -2.62 13.13", "C -8.37 -1.79 14.25", "C -9.24 -2.61 15.20", "C -9.88 -1.79 16.31", "C -10.72 -2.62 17.27", "C -11.36 -1.82 18.40", "H -7.19 -3.06 10.43", "H -5.70 -3.46 11.35", "H -7.42 -0.94 11.82", "H -5.98 -1.41 12.76", "H -7.16 -3.45 13.56", "H -8.55 -3.09 12.53", "H -8.97 -0.98 13.80", "H -7.56 -1.29 14.83", "H -8.63 -3.42 15.64", "H -10.03 -3.12 14.61", "H -9.08 -1.27 16.89", "H -10.50 -0.99 15.87", "H -11.51 -3.14 16.70", "H -10.09 -3.42 17.71", "H -11.99 -2.45 19.05", "H -10.59 -1.35 19.04", "H -12.00 -1.01 18.01"]}, "run_times": ["rev-vdW-DF2 relaxation of a molecule in VASP, with the learned potential PET-MAD-S choosing the steps, 2 runs (30 atoms): 287 to 395 s each on 32 vCPUs (AMD EPYC).", "single points of a molecule in VASP, in rev-vdW-DF2, optB88-vdW, BEEF-vdW (30 atoms): 355 s on 32 vCPUs (AMD EPYC).", "single points of a molecule in VASP, in r²SCAN+rVV10 (30 atoms): 346 s on 32 vCPUs (AMD EPYC).", "rev-vdW-DF2 relaxation of a molecule in VASP, with the learned potential PET-MAD-S choosing the steps (2 atoms): 160 s on 8 vCPUs (AMD EPYC).", "single points of a molecule in VASP, in rev-vdW-DF2, optB88-vdW, BEEF-vdW (2 atoms): 206 s on 8 vCPUs (AMD EPYC).", "single points of a molecule in VASP, in r²SCAN+rVV10 (2 atoms): 183 s on 8 vCPUs (AMD EPYC).", "search over packings with the learned potential PET-MAD-S and D3, 3 runs (45 to 53 atoms): 165 to 319 s each on 16 vCPUs (AMD EPYC, Intel Xeon).", "rev-vdW-DF2 relaxation in VASP, with the learned potential PET-MAD-S choosing the steps, 14 runs (16 to 49 atoms): 904 to 11,745 s each on 16 vCPUs (AMD EPYC, Intel Xeon).", "single points in VASP, in rev-vdW-DF2, optB88-vdW, BEEF-vdW, with spin, 10 runs (16 to 53 atoms): 1,719 to 6,219 s each on 32 vCPUs (AMD EPYC, Intel Xeon).", "single points in VASP, in r²SCAN+rVV10, with spin, 6 runs (16 to 53 atoms): 4,893 to 12,304 s each on 32 vCPUs (AMD EPYC, Intel Xeon).", "rev-vdW-DF2 relaxation in VASP, with the learned potential PET-MAD-S choosing the steps, 3 runs (53 atoms): 2,339 to 5,172 s each on 32 vCPUs (AMD EPYC)."]}